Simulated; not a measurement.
{"material": "Cmc2₁ Bi₂SiO₅(100) on C2/c BiO₂(100)", "family": "junctions of semiconductors and insulators", "design": {"substrate": "BiO2", "film": "Bi2SiO5", "fit": 1}, "method": "One abrupt interface between two stoichiometric slabs in vacuum, at 0 K, with the film strained to the substrate. Indices are on the axes of each space group's standard setting. Each crystal was relaxed beforehand in r²SCAN+rVV10 in VASP. The learned potential PET-MAD ranked its faces and endings, and with D3 chose the arrangement, and but for magnetic metals and some other magnets set the film's thinning and inner displacements and each slab's far face, which DFT holds as they are. r²SCAN+rVV10 in our DFT code (PAW, 480 eV, dipole correction) relaxed up to 6 Å on each side of the interface, and the same atoms of each slab alone, for up to three pairs of endings. The values are those of the pair with the highest work of separation less the cost of its two cuts, which is the potential's less what the bare slabs gain in DFT. That pair's bare film is then compared, by its shape, with a table, made once beforehand, of the substrates that this library's calculations relaxed for the same cut of its face. Here the most like of them lies clearly above the lowest in a cell that tiles this one, of those with no more paired anions. So the film is also started from that lowest slab, strained to fit, and relaxed and run in the same way as the search's. It ends 0.25 J/m² lower, so the work of separation, the film's bare levels and the dipole are that film's. The field that carries the film's band edges to the interface in the joined cell is still fitted with the search's own film. Band edges are those of the unstrained bulk crystals in HSE06, plus any spin–orbit shift, lined up by the atoms' potentials in each slab's middle, and followed to the interface along any field there. The spin–orbit shifts of BiO₂ and Bi₂SiO₅ are HSE06's own, on that build. They're how far the whole zone's edges move, against the mean potential, when the coupling is turned on.", "check_against_measurements": {"summary": "The valence offsets were compared with published measurements on 103 pairs, whatever face was measured, and the conduction offsets on 40, many of them derived from measured gaps. They were 0.91 and 0.93 eV off (root mean square). Half of the valence offsets were within 0.38 eV, but 19 missed by over 1 eV, and the worst by 3.9 eV. Sorted afterwards, those with a face that is said to be made neutral by a partly filled plane, or with a warning of a field, did no better than predicting no change, and those with a gap of over 6 eV were about 1.2 eV off. The work and the dipole are unchecked. About a fifth of the library was added after this comparison: most of its magnets, ordered alloys and semimetals, every crystal of over 24 atoms, and those with Pr, Nd or a noble gas.", "properties": {"valence offset": {"bar": "missed, with a mean error in a change of 0.92 eV, against a bar of 0.35 and 1.76 for predicting no change", "least_change_taken_as_resolved": "0.95 eV"}, "conduction offset": {"bar": "missed, with a mean error in a change of 0.70 eV, against a bar of 0.35 and 1.42 for predicting no change", "least_change_taken_as_resolved": "0.95 eV"}}}, "known_limit": "Our DFT code often warns that a k-mesh, which is shifted off Γ, lacks the crystal's symmetry. For 107 bulk crystals with that warning, the HSE06 gaps were within 0.1 eV of VASP's. Its effect on the slabs is untested.", "warnings": ["Nothing tests how far the two crystals would react in time, or whether this interface could be grown. Other faces, endings or oxygen contents can give very different values."], "caution": "Some of these results are doubtful; see the notes after them.", "substrate": {"formula": "BiO2", "space_group": "C2/c", "lattice_lengths_A": [12.357, 5.165, 5.562], "face": "(100)", "cells_in_the_ending": 1, "outer_planes_before_relaxing": "Bi, O₂ at 1.1 Å, O₂ at 2.1 Å, Bi₂ at 2.9 Å (the cut goes through a plane of Bi₂, and leaves it partly filled, with Bi)", "on_the_relaxed_bare_face": "each element's outermost atom lies at a depth of 0.0 Å for Bi and 0.5 Å for O", "hse06_gap_eV": 2.27, "r2scan_rvv10_gap_without_spin_orbit_coupling_eV": 1.63, "spin_orbit_coupling_included": true, "bare_ionisation_energy_eV": 6.29, "bare_electron_affinity_eV": 4.02}, "film": {"formula": "Bi2SiO5", "space_group": "Cmc2_1", "lattice_lengths_A": [15.134, 5.467, 5.31], "face": "(100)", "cells_in_the_ending": 1, "outer_planes_before_relaxing": "O₂, Bi₂ at 1.3 Å, O₂ at 2.4 Å (the cut goes through a plane of O₄, and leaves it partly filled, with O₂)", "on_the_relaxed_bare_face": "each element's outermost atom lies at a depth of 0.0 Å for O, 0.4 Å for Bi and 3.7 Å for Si", "note": "The lattice lengths are the unstrained crystal's, and the bare levels the strained film's.", "hse06_gap_eV": 3.65, "r2scan_rvv10_gap_without_spin_orbit_coupling_eV": 3.26, "spin_orbit_coupling_included": true, "bare_ionisation_energy_eV": null, "bare_electron_affinity_eV": null}, "fit": "1 cell of Bi₂SiO₅(100) on 1 of BiO₂(100), with [001] along [010], in 28.7 Å² and 96 atoms; the film is strained by +1.7% and −2.7% in the plane and +0.1% along its normal", "values": {"valence_offset_eV": 0.43, "conduction_offset_eV": 1.81, "work_of_separation_J_per_m2": null, "shortest_distance_across_A": 2.21, "interface_dipole_eV": null, "alignment": "staggered (type II), with the lower conduction edge in BiO₂ and the higher valence edge in Bi₂SiO₅"}, "standard_errors": {}, "definitions": {"valence_offset_eV": "The film's valence edge less the substrate's.", "conduction_offset_eV": "The film's conduction edge less the substrate's.", "work_of_separation_J_per_m2": "The energy to part the interface into two relaxed slabs, with the film still strained.", "shortest_distance_across_A": "The shortest distance between an atom of the substrate and one of the film.", "interface_dipole_eV": "How far joining raises the film's levels against the substrate's, from where a common vacuum level puts them."}, "search": ["BiO₂ ends, before relaxing and in one cell of its face, in Bi, O₂ at 1.1 Å, O₂ at 2.1 Å, Bi₂ at 2.9 Å (the cut goes through a plane of Bi₂, and leaves it partly filled, with Bi)", "Bi₂SiO₅ ends, before relaxing and in one cell of its face, in O₂, Bi₂ at 1.3 Å, O₂ at 2.4 Å (the cut goes through a plane of O₄, and leaves it partly filled, with O₂)"], "other_endings": [], "bonding": "shortest distance across 2.21 Å (Bi–O, the film's atom first); contacts within 1.17 times their covalent radii and 0.7 Å of both atoms' shortest: Bi–O 3.5 per nm² at 2.21 Å, O–Bi 3.5 per nm² at 2.24 Å", "structure": {"cell_A": [[5.165, 0.0, 0.0], [0.0, 5.562, 0.0], [0.0, 0.0, 60.48]], "symbols": "Bi O O O O Bi Bi O O O O Bi Bi O O O O Bi Bi O O O O Bi Bi O O O O Bi Bi O O O O Bi Bi O O O O Bi Bi O O O O Bi O O Bi Bi O O Si Si O O O O Bi Bi O O O O Bi Bi O O Si Si O O O O Bi Bi O O O O Bi Bi O O Si Si O O O O Bi Bi O O", "substrate_atoms": 48, "positions_from_the_learned_potential_A": [[3.7, 1.94, 6.99], [4.63, 3.8, 7.46], [0.4, 1.13, 7.52], [3.01, 0.51, 8.6], [2.36, 3.05, 8.49], [3.93, 4.29, 9.32], [1.23, 1.48, 9.37], [4.84, 2.61, 10.25], [0.38, 5.33, 10.21], [3.03, 4.74, 11.12], [2.12, 1.96, 11.18], [1.36, 3.85, 12.26], [3.8, 1.07, 12.26], [2.14, 0.16, 13.35], [3.02, 2.94, 13.35], [0.33, 2.33, 14.33], [4.83, 5.12, 14.33], [1.29, 0.66, 15.19], [3.87, 3.44, 15.19], [2.25, 4.54, 16.05], [2.92, 1.76, 16.05], [0.44, 1.15, 17.02], [4.73, 3.93, 17.02], [3.95, 0.25, 18.12], [1.22, 3.03, 18.12], [4.73, 2.13, 19.21], [0.44, 4.91, 19.21], [2.92, 4.3, 20.19], [2.25, 1.52, 20.19], [3.87, 2.62, 21.05], [1.29, 5.4, 21.05], [4.83, 0.94, 21.91], [0.33, 3.72, 21.91], [3.02, 3.11, 22.88], [2.14, 0.33, 22.88], [1.36, 2.21, 23.98], [3.8, 4.99, 23.98], [2.11, 4.11, 25.06], [3.01, 1.3, 25.11], [0.29, 0.68, 26.11], [4.76, 3.5, 26.07], [1.23, 4.53, 26.89], [3.86, 1.81, 26.95], [2.16, 2.86, 27.69], [2.72, 0.19, 27.8], [0.35, 5.01, 28.78], [4.7, 2.16, 28.82], [1.45, 1.21, 29.49], [0.31, 5.41, 53.49], [2.89, 4.23, 53.49], [2.09, 0.28, 52.53], [4.67, 3.8, 52.53], [4.08, 5.44, 51.07], [1.49, 4.21, 51.07], [1.77, 3.04, 49.99], [4.35, 1.04, 49.99], [3.21, 2.25, 50.23], [0.63, 1.83, 50.22], [1.7, 3.59, 48.47], [4.27, 0.5, 48.47], [4.5, 3.59, 47.47], [1.92, 0.48, 47.47], [3.13, 4.77, 46.17], [0.55, 4.86, 46.17], [0.55, 2.09, 46.19], [3.13, 1.99, 46.19], [1.92, 3.26, 44.88], [4.5, 0.81, 44.89], [4.2, 3.0, 43.78], [1.61, 1.07, 43.78], [1.73, 0.27, 42.39], [4.31, 3.81, 42.39], [3.14, 4.98, 42.39], [0.56, 4.65, 42.39], [1.61, 1.06, 41.0], [4.19, 3.01, 40.99], [4.5, 0.81, 39.9], [1.92, 3.26, 39.89], [3.13, 1.99, 38.59], [0.55, 2.08, 38.59], [0.55, 4.87, 38.61], [3.13, 4.77, 38.61], [1.92, 0.48, 37.31], [4.5, 3.59, 37.31], [4.25, 0.29, 36.41], [1.56, 3.87, 36.06], [1.73, 2.92, 34.77], [4.32, 0.95, 34.92], [3.17, 2.13, 34.9], [0.61, 1.72, 34.83], [1.63, 3.58, 33.29], [4.12, 5.46, 33.74], [4.68, 4.11, 30.59], [2.04, 0.02, 32.75], [2.76, 4.92, 30.82], [0.32, 0.38, 31.26]], "relaxed_positions_A": [[3.7, 1.94, 6.99], [4.63, 3.8, 7.46], [0.4, 1.13, 7.52], [3.01, 0.51, 8.6], [2.36, 3.05, 8.49], [3.93, 4.29, 9.32], [1.23, 1.48, 9.37], [4.84, 2.61, 10.25], [0.38, 5.33, 10.21], [3.03, 4.74, 11.12], [2.12, 1.96, 11.18], [1.36, 3.85, 12.26], [3.8, 1.07, 12.26], [2.14, 0.16, 13.35], [3.02, 2.94, 13.35], [0.33, 2.33, 14.33], [4.83, 5.12, 14.33], [1.29, 0.66, 15.19], [3.87, 3.44, 15.19], [2.25, 4.54, 16.05], [2.92, 1.76, 16.05], [0.44, 1.15, 17.02], [4.73, 3.93, 17.02], [3.95, 0.25, 18.12], [1.22, 3.03, 18.12], [4.73, 2.13, 19.21], [0.44, 4.91, 19.21], [2.92, 4.3, 20.19], [2.25, 1.52, 20.19], [3.87, 2.62, 21.05], [1.29, 5.4, 21.05], [4.83, 0.94, 21.91], [0.33, 3.72, 21.91], [3.02, 3.11, 22.88], [2.14, 0.33, 22.88], [1.36, 2.21, 23.98], [3.8, 4.99, 23.98], [2.11, 4.1, 25.04], [3.01, 1.3, 25.09], [0.26, 0.63, 26.07], [4.78, 3.45, 26.03], [1.23, 4.51, 26.88], [3.86, 1.8, 26.94], [2.16, 2.84, 27.65], [2.72, 0.17, 27.77], [0.35, 4.99, 28.76], [4.71, 2.14, 28.79], [1.44, 1.19, 29.47], [0.26, 5.38, 53.45], [2.85, 4.21, 53.45], [2.04, 0.26, 52.49], [4.63, 3.77, 52.49], [4.04, 5.42, 51.03], [1.45, 4.18, 51.03], [1.72, 3.01, 49.95], [4.3, 1.02, 49.95], [3.17, 2.23, 50.19], [0.58, 1.81, 50.19], [1.65, 3.56, 48.43], [4.23, 0.47, 48.43], [4.46, 3.57, 47.43], [1.87, 0.46, 47.43], [3.09, 4.74, 46.13], [0.5, 4.83, 46.13], [0.5, 2.06, 46.15], [3.09, 1.97, 46.15], [1.88, 3.23, 44.85], [4.46, 0.79, 44.85], [4.15, 2.98, 43.74], [1.57, 1.04, 43.75], [1.68, 0.24, 42.35], [4.27, 3.78, 42.35], [3.1, 4.96, 42.35], [0.52, 4.63, 42.35], [1.57, 1.04, 40.96], [4.15, 2.98, 40.96], [4.46, 0.78, 39.86], [1.87, 3.24, 39.86], [3.09, 1.96, 38.56], [0.5, 2.05, 38.56], [0.5, 4.84, 38.58], [3.09, 4.75, 38.58], [1.88, 0.45, 37.27], [4.46, 3.57, 37.28], [4.24, 0.3, 36.36], [1.57, 3.82, 36.02], [1.71, 2.9, 34.71], [4.31, 0.92, 34.87], [3.14, 2.08, 34.77], [0.59, 1.69, 34.72], [1.6, 3.6, 33.25], [4.1, 5.41, 33.7], [4.68, 4.13, 30.62], [2.07, 0.02, 32.75], [2.75, 4.91, 30.81], [0.3, 0.41, 31.23]], "largest_force_eV_per_A": 0.074}, "notes_on_the_results": {"warnings": ["BiO₂'s bare levels, and so the dipole, are those of its partly filled plane, and may be far from a real surface's. So may the line-up, where the crystals hardly bond.", "Bi₂SiO₅'s bare levels, and so the dipole, are those of its partly filled plane, and may be far from a real surface's. So may the line-up, where the crystals hardly bond.", "The joined cell has rearranged, moving an atom of Bi in Bi₂SiO₅ by 1.8 Å, and another search could end elsewhere.", "Alone, the slab of Bi₂SiO₅ has rearranged, moving an atom of Bi by 2.2 Å. Its bare levels are that slab's, and the work is measured against it.", "The joined cell is the search's own, and wasn't started again from the lower bare film, so it may not be the lowest. A lower one would have a higher work, and could have another line-up and dipole.", "The comparison with measurements had each search's own bare slabs and joined cell, so it doesn't test a work that is found this way.", "The comparison with measurements had no search of the whole zone, and took every spin–orbit shift from r²SCAN, so it doesn't test how the edges of BiO₂ and Bi₂SiO₅ are found here."], "why_null": "Values of bare_ionisation_energy_eV, bare_electron_affinity_eV, work_of_separation_J_per_m2 and interface_dipole_eV that aren't known to be sound are left out."}, "run_times": ["structure search with the learned potential PET-MAD and D3 (96 atoms): 419 s on 16 vCPUs (AMD EPYC).", "r²SCAN+rVV10 potentials and edges of a bulk crystal in our DFT code, 2 runs (12 to 16 atoms): 6 to 20 s each on 16 vCPUs (AMD EPYC).", "HSE06 band edges of a bulk crystal in our DFT code, 2 runs (12 to 16 atoms): 13 to 21 s each on 16 vCPUs (AMD EPYC).", "r²SCAN+rVV10 relaxation of a slab in our DFT code, 3 runs (48 to 96 atoms): 43 to 413 s each on 16 vCPUs (AMD EPYC, Intel Xeon).", "r²SCAN+rVV10 single point of a slab in our DFT code, 3 runs (48 to 96 atoms): 22 to 138 s each on 16 vCPUs (AMD EPYC, Intel Xeon).", "r²SCAN+rVV10 relaxation of the film that starts from the table's slab in our DFT code (48 atoms): 94 s on 16 vCPUs (Intel Xeon).", "r²SCAN+rVV10 single point of the film that starts from the table's slab in our DFT code (48 atoms): 29 s on 16 vCPUs (Intel Xeon).", "HSE06 band edges of BiO₂, at listed points and over the zone, in our DFT code (12 atoms): 24 s on 16 vCPUs (AMD EPYC).", "HSE06 band edges of BiO₂ over the zone, without and with spin–orbit coupling, each started from r²SCAN, in our DFT code (12 atoms): 175 s on 16 vCPUs (Intel Xeon).", "HSE06 band edges of Bi₂SiO₅, at listed points and over the zone, in our DFT code (16 atoms): 19 s on 16 vCPUs (AMD EPYC).", "HSE06 band edges of Bi₂SiO₅ over the zone, without and with spin–orbit coupling, each started from r²SCAN, in our DFT code (16 atoms): 125 s on 16 vCPUs (Intel Xeon)."]}